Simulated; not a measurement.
{"material": "Pm-3m LaMg(100) on P6₃mc BeO(10-10)", "family": "metals on semiconductors and insulators", "design": {"substrate": "BeO", "film": "LaMg", "fit": 1}, "method": "One abrupt interface between two stoichiometric slabs in vacuum, at 0 K, with the film strained to the substrate. Indices are on the axes of each space group's standard setting. Each crystal was relaxed beforehand in r²SCAN+rVV10 in VASP. The learned potential PET-MAD ranked its faces and endings, and with D3 chose the arrangement, and but for magnetic metals and some other magnets set the film's thinning and inner displacements and each slab's far face, which DFT holds as they are. r²SCAN+rVV10 in our DFT code (PAW, 480 eV, dipole correction) relaxed up to 6 Å on each side of the interface, and the same atoms of each slab alone, for up to three pairs of endings. The values are those of the pair with the highest work of separation less the cost of its two cuts, which is the potential's less what the bare slabs gain in DFT. Band edges are those of the unstrained bulk crystals in HSE06, plus any spin–orbit shift from r²SCAN in VASP, lined up by the atoms' potentials in each slab's middle, and followed to the interface along any field there.", "check_against_measurements": {"summary": "The barriers were compared with published measurements on 249 pairs, whatever face was measured and with a pair's two barriers related by its measured gap, and were 0.45 eV off for electrons and 0.53 for holes (root mean square), with the largest misses on wide gaps. Their differences between two substrates under one metal beat predicting none, though for electrons only narrowly without the gaps of over 5 eV, but those between two metals on one substrate didn't: they were 0.44 eV off against 0.38, though 70% of those measured at 0.2 eV or more had the right sign. The works were compared with those of 62 pairs, mostly from liquid drops on ceramics or glass and then raised by 28% (the median by which the solid metals' calculated surface energies exceed their liquids' measured surface tensions), and were 0.76 J/m² too high on average, most of all on nitrides, SiC and diamond, and their differences were worse than predicting none (1.04 against 0.54 J/m²). The dipole is unchecked. Where two metals' barriers were calculated to differ by 0.65 eV or more, the measured difference was typically a third of that, so a ranking of metals is the calculation's, and may not hold in real contacts. The 25 electron barriers that were calculated at 0.6 eV or less, with 1.5 eV or more for holes, were 0.5 eV too low on average. About a fifth of the library was added after this comparison: most of its magnets, ordered alloys and semimetals, every crystal of over 24 atoms, and those with Pr, Nd or a noble gas. Eleven electron barriers with those metals, seven of them Cr's, were then 0.77 eV off, or 0.43 without Cr on BN, which was 2.2 eV too low. Three more were stopped unfinished.", "properties": {"electron barrier": {"bar": "missed, with an error in a change of substrate of 0.63 eV, against a bar of 0.40 and 1.31 for predicting no change", "least_change_taken_as_resolved": "0.65 eV"}, "hole barrier": {"bar": "missed, with an error in a change of substrate of 0.80 eV, against a bar of 0.40 and 1.71 for predicting no change", "least_change_taken_as_resolved": "0.8 eV"}}, "failed": {"a barrier's change between two metals on one substrate": "an error of 0.44 eV, against a bar of 0.40 and 0.38 for predicting no change", "work of separation": "an error in a change of 1.04 J/m², against a bar of 0.45 and 0.54 for predicting no change"}}, "known_limit": "Against measurements of liquid metals on crystals with a gap, this method's works of separation did worse than predicting no change. They are those of ideal, clean faces, and can be many times the measured ones, above all on diamond, SiC and nitrides.", "warnings": ["Nothing tests how far the two crystals would react in time, or whether this interface could be grown. Other faces, endings or oxygen contents can give very different values."], "substrate": {"formula": "BeO", "space_group": "P6_3mc", "lattice_lengths_A": [2.689, 2.689, 4.366], "face": "(10-10)", "cells_in_the_ending": 1, "outer_planes_before_relaxing": "BeO, BeO at 0.8 Å, BeO at 2.3 Å", "on_the_relaxed_bare_face": "each element's outermost atom lies at a depth of 0.0 Å for O and 0.2 Å for Be", "hse06_gap_eV": 9.59, "r2scan_rvv10_gap_without_spin_orbit_coupling_eV": 8.51, "spin_orbit_coupling_included": false, "bare_ionisation_energy_eV": 8.48, "bare_electron_affinity_eV": -1.11}, "film": {"formula": "LaMg", "space_group": "Pm-3m", "lattice_lengths_A": [3.963, 3.963, 3.963], "face": "(100)", "cells_in_the_ending": 1, "outer_planes_before_relaxing": "La, Mg at 2.0 Å", "on_the_relaxed_bare_face": "each element's outermost atom lies at a depth of 0.0 Å for La and 1.9 Å for Mg", "note": "The lattice lengths are the unstrained crystal's, and the bare levels the strained film's.", "bare_work_function_eV": 2.52}, "fit": "3 cells of LaMg(100) on 4 of BeO(10-10), with [011] along [1-210], in 47.0 Å² and 130 atoms; the film is strained by +3.9% and −4.1% in the plane and +0.2% along its normal", "values": {"electron_barrier_eV": 3.77, "hole_barrier_eV": 5.83, "work_of_separation_J_per_m2": 0.98, "shortest_distance_across_A": 2.61, "interface_dipole_eV": -0.13}, "standard_errors": {}, "definitions": {"electron_barrier_eV": "The substrate's conduction edge less the Fermi level.", "hole_barrier_eV": "The Fermi level less the substrate's valence edge.", "work_of_separation_J_per_m2": "The energy to part the interface into two relaxed slabs, with the film still strained.", "shortest_distance_across_A": "The shortest distance between an atom of the substrate and one of the film.", "interface_dipole_eV": "How far joining raises the film's levels against the substrate's, from where a common vacuum level puts them."}, "search": ["the learned potential PET-MAD, with D3's dispersion, relaxed 32 placings of 2 pairs of endings, and has a work of separation of 1.22 J/m² for this one", "BeO ends, before relaxing and in one cell of its face, in BeO, BeO at 0.8 Å, BeO at 2.3 Å", "LaMg ends, before relaxing and in one cell of its face, in La, Mg at 2.0 Å"], "other_endings": ["in the same DFT with LaMg ending in Mg, La at 2.0 Å, which ranks 0.24 J/m² behind: electron barrier 4.13 eV, hole barrier 5.46 eV, dipole +0.48 eV and work of separation 0.73 J/m², with a bare work function of 3.50 eV for LaMg and Mg–O nearest across (its joined cell's furthest atom, of Mg, moved 0.84 Å)"], "bonding": "shortest distance across 2.61 Å (La–O, the film's atom first); contacts within 1.17 times their covalent radii and 0.7 Å of both atoms' shortest: La–O 14.9 per nm² at 2.61–3.02 Å, La–Be 19.2 per nm² at 2.99–3.46 Å", "structure": {"cell_A": [[-5.377, 0.0, 0.0], [-2.689, -8.732, 0.0], [0.0, 0.0, 40.32]], "symbols": "Be O Be O Be O Be O Be O Be O Be O Be O Be O Be O Be O Be O Be O Be O Be O Be O Be O Be O Be O Be O Be O Be O Be O Be O Be O Be O Be O Be O Be O Be O Be O Be O Be O Be O Be O Be O Be O Be O Be O Be O Be O Be O Be O Be O Be O Be O Be O Be O Be O Be O Be O Be O Be O Be O Be O Be O Mg La Mg La Mg La Mg La Mg La Mg La Mg La Mg La Mg La", "substrate_atoms": 112, "positions_from_the_learned_potential_A": [[-2.69, -0.14, 6.97], [-2.69, -1.62, 6.75], [-4.03, -2.17, 7.38], [-4.04, -3.83, 7.45], [-4.03, -0.02, 9.07], [-4.03, -1.64, 9.04], [-2.69, -2.17, 9.79], [-2.69, -3.83, 9.8], [-2.69, -0.0, 11.35], [-2.69, -1.65, 11.35], [-4.03, -2.18, 12.13], [-4.03, -3.83, 12.13], [-4.03, -0.0, 13.68], [-4.03, -1.65, 13.68], [-2.69, -2.18, 14.46], [-2.69, -3.83, 14.46], [-2.69, -0.0, 16.01], [-2.69, -1.65, 16.01], [-4.03, -2.18, 16.79], [-4.03, -3.83, 16.79], [-6.71, -8.72, 18.3], [-4.03, -1.64, 18.36], [-5.38, -2.2, 19.04], [-5.38, -3.83, 19.12], [-5.38, -8.72, 20.72], [-2.69, -1.65, 20.75], [-4.08, -2.24, 21.3], [-4.04, -3.8, 21.47], [-5.38, -0.14, 6.97], [-5.38, -1.62, 6.75], [-1.35, -2.17, 7.38], [-1.35, -3.83, 7.45], [-1.34, -0.02, 9.07], [-1.35, -1.64, 9.04], [-5.38, -2.17, 9.79], [-5.38, -3.83, 9.8], [-5.38, -0.0, 11.35], [-5.38, -1.65, 11.35], [-1.34, -2.18, 12.13], [-1.34, -3.83, 12.13], [-1.34, -0.0, 13.68], [-1.34, -1.65, 13.68], [-5.38, -2.18, 14.46], [-5.38, -3.83, 14.46], [-5.38, -0.0, 16.01], [-5.38, -1.65, 16.01], [-1.34, -2.18, 16.79], [-1.34, -3.83, 16.79], [-4.04, -8.72, 18.3], [-1.35, -1.64, 18.36], [-2.69, -2.2, 19.08], [-2.69, -3.82, 19.14], [-2.69, -8.72, 20.57], [-5.38, -1.64, 20.63], [-1.3, -2.24, 21.28], [-1.34, -3.8, 21.47], [-2.69, -4.51, 6.97], [-2.69, -5.99, 6.75], [-4.03, -6.54, 7.38], [-4.04, -8.19, 7.45], [-4.03, -4.38, 9.07], [-4.03, -6.01, 9.04], [-2.69, -6.54, 9.79], [-2.69, -8.2, 9.8], [-2.69, -4.37, 11.35], [-2.69, -6.02, 11.35], [-4.03, -6.55, 12.13], [-4.03, -8.2, 12.13], [-4.03, -4.37, 13.68], [-4.03, -6.02, 13.68], [-2.69, -6.55, 14.46], [-2.69, -8.2, 14.46], [-2.69, -4.37, 16.01], [-2.69, -6.02, 16.01], [-4.03, -6.55, 16.79], [-4.03, -8.2, 16.79], [-4.03, -4.36, 18.32], [-4.04, -6.01, 18.37], [-5.38, -6.57, 19.08], [-5.38, -8.19, 19.13], [-2.69, -4.36, 20.7], [-2.69, -6.0, 20.64], [-3.98, -6.64, 21.35], [-3.99, -8.19, 21.37], [-5.38, -4.51, 6.97], [-5.38, -5.99, 6.75], [-6.72, -6.54, 7.38], [-6.72, -8.19, 7.45], [-6.72, -4.38, 9.07], [-6.72, -6.01, 9.04], [-5.38, -6.54, 9.79], [-5.38, -8.2, 9.8], [-5.38, -4.37, 11.35], [-5.38, -6.02, 11.35], [-6.72, -6.55, 12.13], [-6.72, -8.2, 12.13], [-6.72, -4.37, 13.68], [-6.72, -6.02, 13.68], [-5.38, -6.55, 14.46], [-5.38, -8.2, 14.46], [-5.38, -4.37, 16.01], [-5.38, -6.02, 16.01], [-6.72, -6.55, 16.79], [-6.72, -8.2, 16.79], [-1.35, -4.36, 18.32], [-6.71, -6.01, 18.37], [-2.69, -6.55, 19.06], [-2.69, -8.19, 19.06], [-5.38, -4.34, 20.67], [-5.38, -5.99, 20.79], [-6.77, -6.63, 21.35], [-6.76, -8.19, 21.38], [-2.68, -5.56, 33.57], [-5.37, -5.56, 31.57], [-2.68, -5.56, 29.58], [-5.38, -5.51, 27.58], [-2.69, -5.79, 25.53], [-5.38, -5.05, 23.55], [-5.37, -8.47, 33.57], [-2.68, -8.47, 31.57], [-5.37, -8.47, 29.58], [-2.69, -8.45, 27.71], [-5.37, -8.45, 25.65], [-2.69, -8.49, 23.55], [-5.37, -2.65, 33.57], [-2.68, -2.65, 31.57], [-5.37, -2.64, 29.58], [-2.68, -2.71, 27.63], [-5.37, -2.44, 25.67], [-2.69, -2.89, 23.81]], "relaxed_positions_A": [[-2.69, -0.14, 6.97], [-2.69, -1.62, 6.75], [-4.03, -2.17, 7.38], [-4.04, -3.83, 7.45], [-4.03, -0.02, 9.07], [-4.03, -1.64, 9.04], [-2.69, -2.17, 9.79], [-2.69, -3.83, 9.8], [-2.69, -0.0, 11.35], [-2.69, -1.65, 11.35], [-4.03, -2.18, 12.13], [-4.03, -3.83, 12.13], [-4.03, -0.0, 13.68], [-4.03, -1.65, 13.68], [-2.69, -2.18, 14.46], [-2.69, -3.83, 14.46], [-2.69, -0.0, 16.01], [-2.69, -1.65, 16.01], [-4.03, -2.18, 16.79], [-4.03, -3.83, 16.79], [-6.71, -8.73, 18.34], [-4.03, -1.65, 18.34], [-5.38, -2.19, 19.07], [-5.38, -3.84, 19.11], [-5.38, -8.73, 20.77], [-2.69, -1.66, 20.73], [-4.09, -2.23, 21.34], [-4.04, -3.8, 21.46], [-5.38, -0.14, 6.97], [-5.38, -1.62, 6.75], [-1.35, -2.17, 7.38], [-1.35, -3.83, 7.45], [-1.34, -0.02, 9.07], [-1.35, -1.64, 9.04], [-5.38, -2.17, 9.79], [-5.38, -3.83, 9.8], [-5.38, -0.0, 11.35], [-5.38, -1.65, 11.35], [-1.34, -2.18, 12.13], [-1.34, -3.83, 12.13], [-1.34, -0.0, 13.68], [-1.34, -1.65, 13.68], [-5.38, -2.18, 14.46], [-5.38, -3.83, 14.46], [-5.38, -0.0, 16.01], [-5.38, -1.65, 16.01], [-1.34, -2.18, 16.79], [-1.34, -3.83, 16.79], [-4.04, -8.73, 18.34], [-1.35, -1.65, 18.34], [-2.69, -2.19, 19.12], [-2.69, -3.83, 19.13], [-2.69, -8.72, 20.61], [-5.38, -1.64, 20.61], [-1.29, -2.23, 21.34], [-1.34, -3.8, 21.46], [-2.69, -4.51, 6.97], [-2.69, -5.99, 6.75], [-4.03, -6.54, 7.38], [-4.04, -8.19, 7.45], [-4.03, -4.38, 9.07], [-4.03, -6.01, 9.04], [-2.69, -6.54, 9.79], [-2.69, -8.2, 9.8], [-2.69, -4.37, 11.35], [-2.69, -6.02, 11.35], [-4.03, -6.55, 12.13], [-4.03, -8.2, 12.13], [-4.03, -4.37, 13.68], [-4.03, -6.02, 13.68], [-2.69, -6.55, 14.46], [-2.69, -8.2, 14.46], [-2.69, -4.37, 16.01], [-2.69, -6.02, 16.01], [-4.03, -6.55, 16.79], [-4.03, -8.2, 16.79], [-4.03, -4.36, 18.35], [-4.04, -6.01, 18.35], [-5.38, -6.56, 19.12], [-5.38, -8.2, 19.12], [-2.69, -4.36, 20.74], [-2.69, -6.0, 20.63], [-3.98, -6.63, 21.37], [-3.99, -8.19, 21.38], [-5.38, -4.51, 6.97], [-5.38, -5.99, 6.75], [-6.72, -6.54, 7.38], [-6.72, -8.19, 7.45], [-6.72, -4.38, 9.07], [-6.72, -6.01, 9.04], [-5.38, -6.54, 9.79], [-5.38, -8.2, 9.8], [-5.38, -4.37, 11.35], [-5.38, -6.02, 11.35], [-6.72, -6.55, 12.13], [-6.72, -8.2, 12.13], [-6.72, -4.37, 13.68], [-6.72, -6.02, 13.68], [-5.38, -6.55, 14.46], [-5.38, -8.2, 14.46], [-5.38, -4.37, 16.01], [-5.38, -6.02, 16.01], [-6.72, -6.55, 16.79], [-6.72, -8.2, 16.79], [-1.35, -4.36, 18.35], [-6.71, -6.01, 18.35], [-2.69, -6.55, 19.08], [-2.69, -8.19, 19.06], [-5.38, -4.34, 20.7], [-5.38, -6.0, 20.77], [-6.77, -6.63, 21.36], [-6.76, -8.19, 21.38], [-2.68, -5.52, 33.65], [-5.38, -5.52, 31.65], [-2.69, -5.52, 29.65], [-5.38, -5.46, 27.6], [-2.68, -5.8, 25.65], [-5.37, -5.0, 23.63], [-5.37, -8.44, 33.65], [-2.69, -8.43, 31.65], [-5.38, -8.43, 29.65], [-2.69, -8.43, 27.82], [-5.38, -8.41, 25.73], [-2.69, -8.5, 23.62], [-5.37, -2.61, 33.65], [-2.69, -2.61, 31.65], [-5.38, -2.61, 29.65], [-2.69, -2.67, 27.65], [-5.38, -2.39, 25.79], [-2.7, -2.93, 23.89]], "largest_force_eV_per_A": 0.067}, "run_times": ["structure search with the learned potential PET-MAD and D3 (130 atoms): 316 s on 16 vCPUs (AMD EPYC).", "r²SCAN+rVV10 potentials and edges of a bulk crystal in our DFT code (4 atoms): 3 s on 16 vCPUs (AMD EPYC).", "HSE06 band edges of a bulk crystal in our DFT code (4 atoms): 4 s on 16 vCPUs (AMD EPYC).", "r²SCAN+rVV10 relaxation of a slab in our DFT code, 2 runs (112 to 130 atoms): 99 to 370 s each on 16 vCPUs (Intel Xeon).", "r²SCAN+rVV10 single point of a slab in our DFT code, 2 runs (112 to 130 atoms): 72 to 171 s each on 16 vCPUs (Intel Xeon).", "r²SCAN+rVV10 relaxation of a slab in our DFT code, 2 runs (18 atoms): 63 to 65 s each on 16 vCPUs (Intel Xeon).", "r²SCAN+rVV10 single point of a slab in our DFT code, 3 runs (18 to 130 atoms): 66 to 550 s each on 16 vCPUs (Intel Xeon).", "r²SCAN+rVV10 relaxation of a slab in our DFT code (130 atoms): 568 s on 16 vCPUs (Intel Xeon)."]}